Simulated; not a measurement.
{"reaction": "HN(CH3)2 + Si(NH2)4 → NH3 + Si(NH2)3(N(CH3)2)", "site": "Si(NH2)4 stands for an amino group. The surface is silicon nitride.", "what": "Exchange. It breaks H–N and Si–N, and makes H–N and Si–N.", "about": "In area-selective deposition, unwanted growth often starts at a few sites or flaws of the surface that should stay bare. This is one first reaction at such a site, of a precursor, a fragment of one, an inhibitor, a co-reactant or a by-product. The second reactant is a small molecule that stands for one site of a surface, and its other groups only cap the bonds that would go on into the solid. It's free in the gas, so it lacks the solid's stiffness, crowding and neighbouring sites, and a cap that bends round and binds can set a value or a trend. Each molecule is taken as a monomer, though some dimerise, as many of Al's do. The entropies and rates are those of two free molecules, so they don't give a chance of sticking to a surface. The reaction was listed by rule, so the same pair may react faster in another way, and its molecules may never have been made. A complex may be held by a cap, and needn't be the lowest. Formulas show which atoms were joined at the start, and no multiple bonds.", "method": {"program": "PySCF 2.15.1, in Gaussian basis sets with density fitting. Elements beyond Kr have scalar-relativistic core potentials, and lighter ones no relativity.", "search": "The learned potential OrbMol-v2 searched each molecule's shapes, conformers and spins. It sought the path from random guesses with the bonds half made, and by drawing the free molecules together, and followed each saddle down on both sides. Isomers of one complex are taken to interconvert freely.", "structures": "The lowest few forms of each molecule and the lowest path's saddles were relaxed in ωB97X-D3(BJ), in def2-TZVP with def2-SVP on C and H. So were that path's intermediates, and the reactants' complex and the deepest one where the potential binds them by over 34 kJ/mol, in one whole spin. That functional also gave the harmonic vibrations (by finite differences), the dipoles, the Mayer bond orders and the Hirshfeld charges, whose free atoms are spherical, spin-restricted Hartree–Fock ones.", "energies": "Single points on those structures in def2-TZVPD, with no counterpoise correction. ωB97M-V is the main method, and each molecule has the spin that is lowest in it. Open shells are unrestricted, and so is a singlet saddle, pair's complex or molecule with a partly filled d shell, where ωB97X-D3(BJ) finds that lower. Those states were tested for stability only in that functional, from which the others start. The d⁰ molecules of Cr, Ru and Os were tested too, unless a doubt says otherwise, but are taken as open shells only where all four functionals prefer that by 8 kJ/mol or more, since exact exchange favours it. Other singlet molecules are restricted and untested. r²SCAN has no exact exchange, and usually puts barriers too low. Spin–orbit coupling is left out, but for the levels of free O, OH and halogen atoms, which are from separate first-order PBE0 runs in our DFT code.", "CCSD(T)": "On restricted Hartree–Fock orbitals with a frozen core, in def2-TZVPP, plus MP2's change on going to def2-QZVPP. It isn't extrapolated to a complete basis. Transition metals' outer s and p shells, and the d shells of Ga to Br and In to I, are correlated in these valence bases with no counterpoise correction, which overbinds their saddles and complexes (by up to 26 kJ/mol, or 39%, in a few tests in MP2).", "thermal_terms": "Ideal gases at 1 bar, of rigid rotors with unscaled harmonic vibrations, each in one conformer. The entropy of modes under about 100 cm⁻¹ is damped by Grimme's formula. All the methods share these terms.", "rates": "Transition-state theory from the free reactants over each saddle, with Eckart's tunnelling. That is in series with their meeting, as hard spheres 5 Å across, and with the products' parting, by detailed balance with such a meeting (or for a single product, with its falling apart at kT/h). They're forward rates, in the limit of high pressure, with any complex in a steady state. An error of 10 kJ/mol changes one eightfold at 300 °C. The shared entropies' error can be tenfold too, and isn't in the spread."}, "known_errors": ["Against measurements on small molecules, ωB97M-V missed three of our five marks. Its reaction enthalpies are off by 7 kJ/mol on average (8%) in 27 cases with no transition metal, which passed, and by 20 (24%) in 14 with one, which missed. Its 16 rates of abstraction are off threefold on average, which passed. Its 12 other rates are off twentyfold, and their changes between like cases by 106%, which missed. The worst are its only two of transition metals: Ti(NMe2)4 with NH3 is ten million times too slow, for no known reason, and Fe(CO)4 with H2, which changes spin, 20,000 times too fast. Its 20 activation energies are off by 7 kJ/mol (42%), which missed. In that order CCSD(T), which lacks that Ti case, is off by 6%, 16%, elevenfold, eightfold and 21%. Four more cases have no calculated rate. Nearly all the rates are of silanes and germanes, and none is of Mo, W, Ru, Rh or Ir, nor of an exchange between centres, a silylation, an addition to an oxo or a transfer of O.", "In 47 random cases with a rate, most of them small, a separate search from other random starts gave one over ten times higher in 1 (2%), by 300,000 times, and over ten times lower in 2.", "DFT refines only the potential's lowest saddle for a stage, unless that fails. ", "No site's model was checked against a measurement on a surface. So a small difference between two sites may be chance."], "molecules": {"HN(CH3)2": {"spin": "singlet", "reacting_bonds": ["H–N 1.01 Å, order 0.98"], "dipole_D": 1.07, "symmetry_number": 1}, "Si(NH2)4": {"spin": "singlet", "reacting_bonds": ["Si–N 1.72 Å, order 1.18"], "charges_e": ["Si +0.46"], "dipole_D": 0.01, "symmetry_number": 4}, "NH3": {"spin": "singlet", "reacting_bonds": ["H–N 1.01 Å, order 1.00"], "dipole_D": 1.7, "symmetry_number": 3}, "Si(NH2)3(N(CH3)2)": {"spin": "singlet", "reacting_bonds": ["Si–N 1.72 Å, order 1.11"], "charges_e": ["Si +0.47"], "dipole_D": 0.53, "symmetry_number": 1}}, "reaction_enthalpy_at_298_K_kJ_mol": {"ωB97M-V": 1.8, "PW6B95-D3(BJ)": 2.0, "PBE0-D3(BJ)": 1.6, "r²SCAN-D4": 3.0, "CCSD(T)": 0.7, "range": "2.3 kJ/mol, of values near zero", "signs": "too near zero to tell"}, "of_which_zero_point_kJ_mol": -4.8, "reaction_entropy_at_298_K_J_mol_K": -9.0, "ωB97M-V_reaction_free_energy_at_1_bar_kJ_mol": {"100 °C": 5.6, "200 °C": 7.1, "300 °C": 8.7, "400 °C": 10.4}, "paths": [{"whole_spin": "singlet", "tries": 224, "path": "The lowest found. A lower one may exist.", "stages": [{"saddle_between": "the reactants' complex and the products' complex, by descents on the potential, whose saddle is like this one", "imaginary_mode_cm-1": "1280i", "enthalpy_over_the_free_reactants_at_298_K_kJ_mol": {"ωB97M-V": 101.4, "PW6B95-D3(BJ)": 103.3, "PBE0-D3(BJ)": 90.8, "r²SCAN-D4": 90.1, "CCSD(T)": 101.8, "range": "13.2 kJ/mol, 14% of their mean size", "signs": "agree"}, "of_which_zero_point_kJ_mol": -3.4, "entropy_at_298_K_J_mol_K": -177.7, "parting": ["H–N 1.26 Å, order 0.45", "Si–N 2.07 Å, order 0.67"], "forming": ["H–N 1.32 Å, order 0.47", "Si–N 1.90 Å, order 0.75"], "charge_on_the_first_reactants_atoms_e": 0.11, "structure_Å": "C 0.00 0.00 0.00; H -0.92 -0.29 0.53; H -0.24 0.25 -1.04; H 0.69 -0.87 -0.01; N 0.62 1.15 0.65; H 0.12 2.28 0.37; C 0.90 0.90 2.06; H 1.64 0.10 2.18; H -0.02 0.61 2.59; H 1.31 1.81 2.52; N 2.98 3.01 0.67; H 2.80 4.00 0.70; H 3.96 2.80 0.77; Si 2.04 1.95 -0.32; N 0.52 3.36 -0.27; H 0.03 3.60 -1.12; H 0.64 4.20 0.28; N 1.79 1.84 -2.03; H 1.37 2.58 -2.55; H 2.49 1.35 -2.57; N 3.21 0.61 -0.26; H 3.61 0.37 0.64; H 2.99 -0.24 -0.75"}]}], "rates": {"°C": [100, 200, 300, 400], "log10_rate_constant_cm3_per_molecule_and_s": {"ωB97M-V": [-29.4, -26.5, -24.5, -23.0], "PW6B95-D3(BJ)": [-29.6, -26.7, -24.6, -23.2], "PBE0-D3(BJ)": [-27.9, -25.3, -23.5, -22.2], "r²SCAN-D4": [-27.8, -25.2, -23.4, -22.1], "CCSD(T)": [-29.4, -26.5, -24.5, -23.1], "range": [1.8, 1.5, 1.2, 1.1]}, "ωB97M-V_log10_chance_per_collision": [-20.0, -17.1, -15.2, -13.8], "ωB97M-V_limited_at_300_°C_by": "a saddle", "ωB97M-V_tunnelling_factor_at_the_highest_saddle": [3.5, 2.1, 1.6, 1.4]}, "doubts": ["Some of these results are doubtful; see the notes after them."], "notes_on_the_results": {"doubts": ["On the potential the singlet saddle's descent towards the reactants stops in a strained form, about 64 kJ/mol over them. The way between the two wasn't sought, so the barrier may be higher."]}, "run_times": ["search over shapes, conformers and spins, with the learned potential OrbMol-v2, 4 runs (4 to 19 atoms): 12 to 67 s each on 4 vCPUs (AMD EPYC).", "ωB97X-D3(BJ) relaxations and vibrations, and single points in four functionals, in PySCF, 2 runs (4 to 10 atoms): 16 to 95 s each on 4 vCPUs (AMD EPYC).", "ωB97X-D3(BJ) relaxations and vibrations, and single points in four functionals, in PySCF, 2 runs (13 to 19 atoms): 249 to 591 s each on 8 vCPUs (AMD EPYC).", "search for a reaction's path, with the learned potential OrbMol-v2, 2 runs (23 atoms): 933 to 1,027 s each on 16 vCPUs (AMD EPYC).", "ωB97X-D3(BJ) saddle search and vibrations, and single points in four functionals, in PySCF (23 atoms): 1,891 s on 8 vCPUs (AMD EPYC).", "CCSD(T) in a triple-zeta basis, and MP2 in that and a quadruple-zeta one, in PySCF (23 atoms): 3,883 s on 32 vCPUs (AMD EPYC).", "CCSD(T) in a triple-zeta basis, and MP2 in that and a quadruple-zeta one, in PySCF, 2 runs (4 to 10 atoms): 8 to 91 s each on 4 vCPUs (AMD EPYC).", "CCSD(T) in a triple-zeta basis, and MP2 in that and a quadruple-zeta one, in PySCF (13 atoms): 657 s on 8 vCPUs (AMD EPYC).", "CCSD(T) in a triple-zeta basis, and MP2 in that and a quadruple-zeta one, in PySCF (19 atoms): 3,287 s on 16 vCPUs (AMD EPYC)."]}